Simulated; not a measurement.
{"formula": "ZnSnTeO6", "space_group": "P321", "property": "lattice thermal conductivity", "of": {"temperature_K": 600}, "method": {"name": "the phonons' Boltzmann equation with three-phonon, four-phonon and isotope scattering, and wave-like tunnelling between branches, on forces from r²SCAN", "program": "The DFT code, phono3py 4.13 and FourPhonon 1.3, with our own scripts for the force constants", "known_error": "In our test of r²SCAN near 300 K on 44 crystals that are bonded in three dimensions, it lay typically 13% above single crystals' measured values and 50% above polycrystals', and one in ten was off by a factor of 2."}, "notes": ["The crystal is taken as perfectly ordered, and any mixing of its elements on one kind of site, as in a solid solution, would usually lower the conductivity, and greatly if their masses differ widely.", "The conductivity is a mean over directions, for the perfect lattice as it is at 0 K, whether or not that survives to this temperature.", "The force constants were fitted to the forces in 52 randomly displaced supercells, with Born charges found by perturbation theory with r²SCAN.", "The strongest bonds set the cubic forces' share, which says little of a loosely held atom.", "The carriers' medians are weighted by the heat that each mode carries, and that of the free path needn't be the product of the other two. These medians follow whichever modes still carry the heat, so more scattering can raise them.", "Branches are counted from the lowest at each wavevector.", "The phonons' mesh has 225 wavevectors, and a listed mode's share of the heat is that of all its equivalent wavevectors together. The modes nearest Γ also stand for the longer waves that the mesh misses, so their shares, and those of the lowest frequencies, depend on the mesh.", "Tunnelling between branches is in the conductivity, and is left out of the shares of the heat and of the medians.", "An element's sites are numbered in the order in which the structure lists them.", "Wavevectors q are in the reciprocal axes of the conventional cell.", "The values leave out spin–orbit coupling.", "The remaining notes are on the crystal's structure and ground state.", "The gap of an oxide of Zn, Cd, In or tetravalent Sn in r²SCAN is often half the real one."], "values": {"conductivity_W_per_m_K": 2.8, "conductivity_by_axis_W_per_m_K": {"a": 2.9, "b": 2.9, "c": 2.8}, "isotopically_pure_conductivity_W_per_m_K": 2.9, "conductivity_in_100_nm_grains_W_per_m_K": 2.3, "conductivity_by_axis_within_one_100_nm_grain_W_per_m_K": {"a": 2.2, "b": 2.2, "c": 2.3}, "frequency_below_which_heat_is_carried_in_100_nm_grains_cm-1": {"50%": 65, "90%": 222}, "percent_of_heat_by_the_lowest_three_branches_in_100_nm_grains": 72, "lattice_thermal_diffusivity_mm2_per_s": 0.86, "isochoric_heat_capacity_MJ_per_m3_K": 3.28, "heat_carriers": {"median_free_path_nm": 25, "median_speed_km_per_s": 3.1, "median_lifetime_ps": 6.5, "percent_of_heat_capacity_that_carries_half_the_heat": 0.37}, "frequency_below_which_heat_is_carried_cm-1": {"50%": 57, "90%": 159}, "percent_of_heat_by_frequency_cm-1": {"0 to 50": 29, "50 to 100": 55, "100 to 150": 6, "150 to 200": 2, "200 to 250": 2, "250 to 300": 1, "over 300": 5}, "percent_of_heat_by_branch": {"1": 20, "2": 31, "3": 28, "4": 3, "5": 2, "6": 2, "7 to 81": 14}, "modes_that_carry_the_most_heat": [{"branch": 3, "at": "q = (1/5, 0, 0)", "equivalent_wavevectors": 6, "frequency_cm-1": 57, "speed_km_per_s": 6.3, "lifetime_ps": 11, "percent_of_heat": 12.7}, {"branch": 2, "at": "q = (0, 1/5, 1/9)", "equivalent_wavevectors": 6, "frequency_cm-1": 42, "speed_km_per_s": 3.4, "lifetime_ps": 23, "percent_of_heat": 6.3}, {"branch": 1, "at": "q = (0, 1/5, 1/9)", "equivalent_wavevectors": 6, "frequency_cm-1": 37, "speed_km_per_s": 3.1, "lifetime_ps": 24, "percent_of_heat": 5.6}, {"branch": 2, "at": "q = (1/5, 0, 0)", "equivalent_wavevectors": 6, "frequency_cm-1": 30, "speed_km_per_s": 3.4, "lifetime_ps": 16, "percent_of_heat": 5.4}, {"branch": 3, "at": "q = (1/5, 0, 1/9)", "equivalent_wavevectors": 6, "frequency_cm-1": 72, "speed_km_per_s": 5.7, "lifetime_ps": 6.6, "percent_of_heat": 5.2}, {"branch": 3, "at": "q = (0, 0, 1/9)", "equivalent_wavevectors": 2, "frequency_cm-1": 43, "speed_km_per_s": 5.3, "lifetime_ps": 13, "percent_of_heat": 3.6}, {"branch": 2, "at": "q = (1/5, 1/5, 0)", "equivalent_wavevectors": 6, "frequency_cm-1": 54, "speed_km_per_s": 3.2, "lifetime_ps": 14, "percent_of_heat": 3.1}, {"branch": 2, "at": "q = (1/5, 1/5, 1/9)", "equivalent_wavevectors": 12, "frequency_cm-1": 56, "speed_km_per_s": 3.1, "lifetime_ps": 6.5, "percent_of_heat": 2.6}], "heat_capacity_weighted_anharmonic_linewidth_percent_of_frequency": 3.3, "cubic_forces_at_classical_thermal_displacements_percent_of_harmonic": 18, "four_phonon_percent_of_heat_carrying_phonons_scattering": 13, "tunnelling_percent_of_conductivity": 21}, "structure": {"cell": {"a": 8.767, "c": 4.685}, "sites": [["Zn", "3e", 0.3701, 0, 0], ["Sn", "3f", 0.6986, 0, 0.5], ["Te", "1a", 0, 0, 0], ["Te", "2d", "1/3", "2/3", 0.4872], ["O", "6g", 0.0935, 0.2097, 0.2259], ["O", "6g", 0.1225, 0.5852, 0.2623], ["O", "6g", 0.2217, 0.4543, 0.7167]], "relaxed_in": "r²SCAN", "starting_structure": "a guess, made by putting other elements into another crystal's structure, and relaxing or resizing it with learned potentials"}, "ground_state": {"method": "r²SCAN", "program": "dft", "energy_above_hull_meV_per_atom": 0, "magnetic_order": "none"}, "notes_on_the_results": {"notes": ["The conductivity would be 13% higher without four-phonon scattering, and unchanged in the relaxation-time approximation.", "Our own correction for the longest sound waves, which phono3py's mesh samples poorly, gives 15% of the conductivity.", "The grains' walls are taken to scatter every phonon. The conductivity in grains includes 0.59 W/(m K) of tunnelling, which was calculated again with the walls' scattering added to the modes' widths. The values by axis within one grain include tunnelling.", "Tunnelling isn't calculated again for the mean values without four-phonon scattering and with one isotope of each element, but is held at 0.59 W/(m K).", "By the fitted force constants, the lowest optical mode at Γ is 107 cm⁻¹, moving the atoms mostly along c, with 48% of its kinetic energy on Te (27% on Te2 and 20% on Te1), 20% on Sn, 20% on Zn and 12% on O; and the lowest mode of the waves that double the cell, at M, is 63 cm⁻¹, moving the atoms mostly along c, with 39% of its kinetic energy on Sn, 28% on Te (22% on Te1), 21% on O (13% on O1) and 11% on Zn. A mode can be low because its atoms are heavy, so these shares needn't show which atom is held most loosely.", "A separate calculation of its harmonic spectrum, by frozen waves, found no imaginary mode at its own wavevectors."]}, "run_times": {"this_property": ["Drawing of randomly displaced supercells: 3 s on 4 vCPUs (AMD EPYC).", "r²SCAN single point, 56 runs: from 8 s (108 atoms, 2 k-points) to 38 s (135 atoms, 2×2×2 k-mesh) on 16 vCPUs (AMD EPYC), summing to 16 min.", "r²SCAN DFPT permittivity and Born charges with their ground state (27 atoms, 45 k-points, further k-points of its own for the field's response): 47 s on 16 vCPUs (AMD EPYC).", "phono3py and FourPhonon, phonon Boltzmann transport with three-phonon scattering and randomly sampled four-phonon processes, after a fit of force constants to given forces (27 atoms, 225 three-phonon q-points): 5.0 min on 16 vCPUs (AMD EPYC).", "Together these used 5.7 vCPU-hours."]}}